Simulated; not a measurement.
{"series": "Wet etching by water, helped by H₃PO₄, with 3 further water molecules: Si–N(SiH₃)₂, with NH₂ or F on the centre", "what_changes": "the number of F groups on the centre", "about": "These values are gathered from the members' own records, and the series may have further members that aren't given here. A pair of members is compared in the methods that have both. The methods disagree on it if two put it in opposite orders, each by more than any stated margin, and it's otherwise too close to tell if one is within that margin. Signs are counted likewise. A percentage is null where the mean size is within the margin. Agreement between methods doesn't show that they're right.", "quantities": [{"quantity": "the free-energy barrier at 25 °C, in kJ/mol, as the largest rise from the separate reactants, their complex or an intermediate", "methods_and_checks": ["Each cluster is a free molecule, whose name gives the bond that breaks after a dash, or as atoms 1 and 2 of its SMILES, and one step's rate isn't a film's etch rate. The functionals' values are def2-TZVPD single points by PySCF 2.15.1, in SMD water unless another continuum is named, on B3LYP-D4's structures, which a learned potential proposed, and with B3LYP-D4's vibrations. Any CCSD(T) is Psi4 1.11's DLPNO, with MP2's correction to the basis limit and ωB97M-V's solvation. The separate reactants are the cluster alone, and the etchant with its waters, each at 1 mol/L but for water, which is pure. Every method's barrier is along the path whose top is the lowest found by ωB97M-V, though it may start from a minimum beside that path, and every method's highest free energy is on that same path, which needn't be the lowest by the other methods. These calculations missed their check against measurements. ωB97M-V's barriers are 13 kJ/mol (17%) off on average for molecules in water, and order 49 of 53 clearly different pairs rightly, but its differences are about as far off as the measured ones are large. Against films' etch rates it's 27 kJ/mol (30%) off for Si, Ge and their compounds, and 44 (54%) too low for metals' oxides. It orders only 24 of 35 clear pairs of films rightly, and wrongly makes nitride faster than silica in dilute HF, and Ge slower than Si in H₂O₂.", "Water's own path also runs in such a bath, so a barrier above water's doesn't mean that this etchant slows the step."]}, {"quantity": "the path's highest free energy above the separate reactants at 25 °C, in kJ/mol", "methods_and_checks": ["Each cluster is a free molecule, whose name gives the bond that breaks after a dash, or as atoms 1 and 2 of its SMILES, and one step's rate isn't a film's etch rate. The functionals' values are def2-TZVPD single points by PySCF 2.15.1, in SMD water unless another continuum is named, on B3LYP-D4's structures, which a learned potential proposed, and with B3LYP-D4's vibrations. Any CCSD(T) is Psi4 1.11's DLPNO, with MP2's correction to the basis limit and ωB97M-V's solvation. The separate reactants are the cluster alone, and the etchant with its waters, each at 1 mol/L but for water, which is pure. Every method's barrier is along the path whose top is the lowest found by ωB97M-V, though it may start from a minimum beside that path, and every method's highest free energy is on that same path, which needn't be the lowest by the other methods. These calculations missed their check against measurements. ωB97M-V's barriers are 13 kJ/mol (17%) off on average for molecules in water, and order 49 of 53 clearly different pairs rightly, but its differences are about as far off as the measured ones are large. Against films' etch rates it's 27 kJ/mol (30%) off for Si, Ge and their compounds, and 44 (54%) too low for metals' oxides. It orders only 24 of 35 clear pairs of films rightly, and wrongly makes nitride faster than silica in dilute HF, and Ge slower than Si in H₂O₂.", "Water's own path also runs in such a bath, so a barrier above water's doesn't mean that this etchant slows the step."], "members": [{"member": "Si(NH₂)₃–N(SiH₃)₂", "ωB97M-V": 10.6, "PBE0-D3(BJ)": 7.9, "r²SCAN-D4": 8.2, "LC-ωPBE-D3(BJ)": 5.8, "ωB97M-V in C-PCM": 21.6}, {"member": "SiF₃–N(SiH₃)₂", "ωB97M-V": 40.0, "r²SCAN-D4": 36.5, "LC-ωPBE-D3(BJ)": 37.8, "ωB97M-V in C-PCM": 45.3}]}]}